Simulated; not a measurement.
{"material": "F-43m GaSb(110) on Pbcn CaB₂O₄(001)", "family": "junctions of semiconductors and insulators", "design": {"substrate": "CaB2O4", "film": "GaSb", "fit": 1}, "method": "One abrupt interface between two stoichiometric slabs in vacuum, at 0 K, with the film strained to the substrate. Indices are on the axes of each space group's standard setting. Each crystal was relaxed beforehand in r²SCAN+rVV10 in VASP. The learned potential PET-MAD ranked its faces and endings, and with D3 chose the arrangement, and but for magnetic metals and some other magnets set the film's thinning and inner displacements and each slab's far face, which DFT holds as they are. r²SCAN+rVV10 in our DFT code (PAW, 480 eV, dipole correction) relaxed up to 6 Å on each side of the interface, and the same atoms of each slab alone, for up to three pairs of endings. The values are those of the pair with the highest work of separation less the cost of its two cuts, which is the potential's less what the bare slabs gain in DFT. Band edges are those of the unstrained bulk crystals in HSE06, plus any spin–orbit shift from r²SCAN in VASP, lined up by the atoms' potentials in each slab's middle, and followed to the interface along any field there.", "check_against_measurements": {"summary": "The valence offsets were compared with published measurements on 103 pairs, whatever face was measured, and the conduction offsets on 40, many of them derived from measured gaps. They were 0.91 and 0.93 eV off (root mean square). Half of the valence offsets were within 0.38 eV, but 19 missed by over 1 eV, and the worst by 3.9 eV. Sorted afterwards, those with a face that is said to be made neutral by a partly filled plane, or with a warning of a field, did no better than predicting no change, and those with a gap of over 6 eV were about 1.2 eV off. The work and the dipole are unchecked. About a fifth of the library was added after this comparison: most of its magnets, ordered alloys and semimetals, every crystal of over 24 atoms, and those with Pr, Nd or a noble gas.", "properties": {"valence offset": {"bar": "missed, with a mean error in a change of 0.92 eV, against a bar of 0.35 and 1.76 for predicting no change", "least_change_taken_as_resolved": "0.95 eV"}, "conduction offset": {"bar": "missed, with a mean error in a change of 0.70 eV, against a bar of 0.35 and 1.42 for predicting no change", "least_change_taken_as_resolved": "0.95 eV"}}}, "known_limit": "Our DFT code often warns that a k-mesh, which is shifted off Γ, lacks the crystal's symmetry. For 107 bulk crystals with that warning, the HSE06 gaps were within 0.1 eV of VASP's. Its effect on the slabs is untested.", "warnings": ["Only those faces of CaB₂O₄ that have small cells were tried, so it may have one of lower energy.", "Nothing tests how far the two crystals would react in time, or whether this interface could be grown. Other faces, endings or oxygen contents can give very different values."], "substrate": {"formula": "CaB2O4", "space_group": "Pbcn", "lattice_lengths_A": [11.622, 4.276, 6.104], "face": "(001)", "cells_in_the_ending": 1, "outer_planes_before_relaxing": "B₂O₂, O₂ at 0.3 Å, Ca₂ at 1.0 Å, B₂O₂ at 1.6 Å", "on_the_relaxed_bare_face": "each element's outermost atom lies at a depth of 0.0 Å for B, 0.0 Å for O and 0.8 Å for Ca", "hse06_gap_eV": 7.22, "r2scan_rvv10_gap_without_spin_orbit_coupling_eV": 5.96, "spin_orbit_coupling_included": false, "bare_ionisation_energy_eV": 7.33, "bare_electron_affinity_eV": 0.11}, "film": {"formula": "GaSb", "space_group": "F-43m", "lattice_lengths_A": [6.11, 6.11, 6.11], "face": "(110)", "cells_in_the_ending": 1, "outer_planes_before_relaxing": "GaSb, GaSb at 2.2 Å", "on_the_relaxed_bare_face": "each element's outermost atom lies at a depth of 0.0 Å for Sb and 0.8 Å for Ga", "note": "The lattice lengths are the unstrained crystal's, and the bare levels the strained film's.", "hse06_gap_eV": 0.61, "r2scan_rvv10_gap_without_spin_orbit_coupling_eV": 0.49, "spin_orbit_coupling_included": true, "bare_ionisation_energy_eV": 4.5, "bare_electron_affinity_eV": 3.89}, "fit": "2 cells of GaSb(110) on 1 of CaB₂O₄(001), with [1-10] along [010], in 49.7 Å² and 128 atoms; the film is strained by −1.0% and −4.9% in the plane and +2.4% along its normal", "values": {"valence_offset_eV": 4.17, "conduction_offset_eV": -2.44, "work_of_separation_J_per_m2": 0.33, "shortest_distance_across_A": 1.99, "interface_dipole_eV": 1.33, "alignment": "straddling (type I), with the lower conduction edge in GaSb and the higher valence edge in GaSb"}, "standard_errors": {}, "definitions": {"valence_offset_eV": "The film's valence edge less the substrate's.", "conduction_offset_eV": "The film's conduction edge less the substrate's.", "work_of_separation_J_per_m2": "The energy to part the interface into two relaxed slabs, with the film still strained.", "shortest_distance_across_A": "The shortest distance between an atom of the substrate and one of the film.", "interface_dipole_eV": "How far joining raises the film's levels against the substrate's, from where a common vacuum level puts them."}, "search": ["the learned potential PET-MAD, with D3's dispersion, relaxed 32 placings, and has a work of separation of 0.39 J/m² for this one", "CaB₂O₄ ends, before relaxing and in one cell of its face, in B₂O₂, O₂ at 0.3 Å, Ca₂ at 1.0 Å, B₂O₂ at 1.6 Å", "GaSb ends, before relaxing and in one cell of its face, in GaSb, GaSb at 2.2 Å"], "other_endings": [], "bonding": "shortest distance across 1.99 Å (Ga–O, the film's atom first); contacts within 1.17 times their covalent radii and 0.7 Å of both atoms' shortest: Ga–O 2.0 per nm² at 1.99 Å, Sb–Ca 2.0 per nm² at 3.31 Å", "structure": {"cell_A": [[4.276, 0.0, 0.0], [0.0, 11.622, 0.0], [0.0, 0.0, 56.0]], "symbols": "O O B B O O Ca Ca O O B B O O O O B B O O Ca Ca O O B B O O O O B B O O Ca Ca O O B B O O O O B B O O Ca Ca O O B B O O O O B B O O Ca Ca O O B B O O O O B B O O Ca Ca O O B B O O Ga Sb Ga Sb Ga Sb Ga Sb Ga Sb Ga Sb Ga Sb Ga Sb Ga Sb Ga Sb Ga Sb Ga Sb Ga Sb Ga Sb Ga Sb Ga Sb Ga Sb Ga Sb Ga Sb Ga Sb Ga Sb Ga Sb", "substrate_atoms": 84, "positions_from_the_learned_potential_A": [[3.28, 4.85, 7.11], [1.14, 0.95, 7.11], [3.69, 3.6, 7.09], [1.55, 2.21, 7.09], [2.94, 2.42, 7.11], [0.8, 3.38, 7.12], [3.38, 0.09, 7.85], [1.24, 5.72, 7.85], [0.58, 8.21, 8.05], [2.72, 9.22, 8.05], [1.35, 9.34, 8.36], [3.49, 8.09, 8.35], [0.89, 10.47, 8.86], [3.04, 6.96, 8.85], [3.3, 1.01, 9.93], [1.16, 4.8, 9.92], [2.86, 2.24, 10.15], [0.73, 3.57, 10.14], [3.62, 3.39, 10.29], [1.48, 2.42, 10.29], [0.99, 11.59, 10.88], [3.12, 5.84, 10.88], [1.47, 9.21, 11.58], [3.61, 8.22, 11.57], [0.71, 8.05, 11.68], [2.85, 9.38, 11.68], [1.15, 6.81, 11.84], [3.29, 10.62, 11.84], [3.13, 4.81, 12.98], [0.99, 1.0, 12.98], [3.56, 3.58, 13.18], [1.42, 2.24, 13.18], [2.81, 2.41, 13.31], [0.67, 3.4, 13.31], [3.3, 0.0, 13.93], [1.16, 5.81, 13.93], [0.67, 8.22, 14.56], [2.81, 9.21, 14.56], [1.42, 9.39, 14.69], [3.56, 8.05, 14.69], [0.99, 10.62, 14.89], [3.13, 6.81, 14.89], [3.29, 1.0, 16.03], [1.15, 4.81, 16.03], [2.85, 2.24, 16.23], [0.72, 3.58, 16.23], [3.61, 3.4, 16.36], [1.47, 2.41, 16.36], [0.98, 0.0, 16.98], [3.11, 5.81, 16.98], [1.47, 9.21, 17.61], [3.61, 8.22, 17.61], [0.72, 8.05, 17.74], [2.85, 9.39, 17.74], [1.15, 6.81, 17.94], [3.29, 10.62, 17.94], [3.14, 4.86, 19.14], [0.98, 1.05, 19.08], [3.56, 3.61, 19.31], [1.42, 2.28, 19.28], [2.8, 2.46, 19.36], [0.66, 3.43, 19.49], [3.26, 0.03, 19.98], [1.15, 5.81, 20.05], [0.6, 8.19, 20.63], [2.75, 9.15, 20.53], [1.37, 9.34, 20.68], [3.5, 8.02, 20.78], [0.96, 10.59, 20.84], [3.05, 6.82, 21.13], [3.22, 1.15, 22.04], [1.07, 4.93, 22.34], [2.79, 2.35, 22.38], [0.65, 3.67, 22.49], [3.54, 3.5, 22.55], [1.41, 2.51, 22.62], [1.04, 11.55, 22.86], [3.05, 5.83, 23.16], [1.51, 9.11, 23.62], [3.67, 8.13, 23.81], [0.75, 8.06, 24.06], [2.91, 9.3, 23.59], [1.25, 6.92, 24.6], [3.32, 10.51, 23.31], [1.21, 6.04, 48.12], [3.35, 4.78, 48.91], [3.35, 3.64, 46.5], [1.21, 2.12, 46.34], [1.22, 6.49, 44.15], [3.35, 5.0, 44.21], [3.35, 3.6, 41.97], [1.21, 2.12, 41.97], [1.22, 6.51, 39.76], [3.35, 5.02, 39.76], [3.35, 3.6, 37.55], [1.21, 2.12, 37.55], [1.22, 6.51, 35.34], [3.35, 5.02, 35.34], [3.35, 3.6, 33.13], [1.21, 2.12, 33.13], [1.22, 6.57, 30.84], [3.35, 5.08, 30.93], [3.34, 3.7, 28.68], [1.21, 2.22, 28.92], [1.18, 6.13, 26.39], [3.32, 4.6, 26.26], [1.21, 0.23, 48.12], [3.35, 10.59, 48.91], [3.35, 9.45, 46.5], [1.21, 7.93, 46.34], [1.22, 0.68, 44.15], [3.35, 10.81, 44.21], [3.35, 9.41, 41.97], [1.21, 7.93, 41.97], [1.22, 0.7, 39.76], [3.35, 10.83, 39.76], [3.35, 9.41, 37.55], [1.21, 7.93, 37.55], [1.22, 0.7, 35.34], [3.35, 10.83, 35.34], [3.35, 9.41, 33.13], [1.21, 7.93, 33.13], [1.21, 0.63, 30.98], [3.35, 10.76, 30.9], [3.35, 9.39, 28.61], [1.21, 7.86, 28.53], [1.25, 0.38, 27.15], [3.38, 10.77, 26.35]], "relaxed_positions_A": [[3.28, 4.85, 7.11], [1.14, 0.95, 7.11], [3.69, 3.6, 7.09], [1.55, 2.21, 7.09], [2.94, 2.42, 7.11], [0.8, 3.38, 7.12], [3.38, 0.09, 7.85], [1.24, 5.72, 7.85], [0.58, 8.21, 8.05], [2.72, 9.22, 8.05], [1.35, 9.34, 8.36], [3.49, 8.09, 8.35], [0.89, 10.47, 8.86], [3.04, 6.96, 8.85], [3.3, 1.01, 9.93], [1.16, 4.8, 9.92], [2.86, 2.24, 10.15], [0.73, 3.57, 10.14], [3.62, 3.39, 10.29], [1.48, 2.42, 10.29], [0.99, 11.59, 10.88], [3.12, 5.84, 10.88], [1.47, 9.21, 11.58], [3.61, 8.22, 11.57], [0.71, 8.05, 11.68], [2.85, 9.38, 11.68], [1.15, 6.81, 11.84], [3.29, 10.62, 11.84], [3.13, 4.81, 12.98], [0.99, 1.0, 12.98], [3.56, 3.58, 13.18], [1.42, 2.24, 13.18], [2.81, 2.41, 13.31], [0.67, 3.4, 13.31], [3.3, 0.0, 13.93], [1.16, 5.81, 13.93], [0.67, 8.22, 14.56], [2.81, 9.21, 14.56], [1.42, 9.39, 14.69], [3.56, 8.05, 14.69], [0.99, 10.62, 14.89], [3.13, 6.81, 14.89], [3.29, 1.0, 16.03], [1.15, 4.81, 16.03], [2.85, 2.24, 16.23], [0.72, 3.58, 16.23], [3.61, 3.4, 16.36], [1.47, 2.41, 16.36], [0.98, 0.0, 16.98], [3.11, 5.81, 16.98], [1.47, 9.21, 17.61], [3.61, 8.22, 17.61], [0.72, 8.05, 17.74], [2.85, 9.39, 17.74], [1.15, 6.81, 17.94], [3.29, 10.62, 17.94], [3.12, 4.86, 19.13], [0.96, 1.05, 19.06], [3.54, 3.61, 19.3], [1.4, 2.28, 19.28], [2.79, 2.46, 19.37], [0.65, 3.44, 19.47], [3.26, 0.02, 20.01], [1.16, 5.82, 20.07], [0.61, 8.19, 20.61], [2.75, 9.14, 20.45], [1.38, 9.35, 20.64], [3.51, 8.03, 20.76], [0.98, 10.6, 20.82], [3.06, 6.83, 21.13], [3.25, 1.15, 22.04], [1.1, 4.92, 22.3], [2.81, 2.35, 22.36], [0.67, 3.66, 22.46], [3.56, 3.51, 22.52], [1.42, 2.51, 22.58], [1.03, 11.52, 22.88], [3.05, 5.83, 23.19], [1.48, 9.11, 23.66], [3.64, 8.11, 23.83], [0.73, 8.03, 24.06], [2.88, 9.27, 23.56], [1.23, 6.87, 24.53], [3.29, 10.43, 23.13], [1.21, 6.03, 48.1], [3.35, 4.77, 48.89], [3.35, 3.63, 46.48], [1.21, 2.12, 46.32], [1.22, 6.48, 44.13], [3.35, 4.99, 44.18], [3.35, 3.6, 41.95], [1.22, 2.11, 41.95], [1.22, 6.5, 39.74], [3.35, 5.02, 39.74], [3.35, 3.6, 37.53], [1.22, 2.11, 37.53], [1.22, 6.5, 35.31], [3.35, 5.02, 35.31], [3.35, 3.6, 33.1], [1.22, 2.11, 33.1], [1.22, 6.57, 30.83], [3.36, 5.08, 30.9], [3.34, 3.67, 28.68], [1.21, 2.19, 28.88], [1.19, 6.1, 26.36], [3.33, 4.56, 26.24], [1.21, 0.22, 48.1], [3.35, 10.58, 48.89], [3.35, 9.44, 46.48], [1.21, 7.93, 46.32], [1.22, 0.67, 44.13], [3.35, 10.8, 44.18], [3.35, 9.41, 41.95], [1.22, 7.92, 41.95], [1.22, 0.69, 39.74], [3.35, 10.83, 39.74], [3.35, 9.41, 37.53], [1.22, 7.92, 37.53], [1.22, 0.69, 35.31], [3.35, 10.83, 35.31], [3.35, 9.41, 33.1], [1.22, 7.92, 33.1], [1.21, 0.61, 30.97], [3.35, 10.75, 30.86], [3.36, 9.35, 28.6], [1.22, 7.83, 28.47], [1.25, 0.37, 27.1], [3.39, 10.75, 26.32]], "largest_force_eV_per_A": 0.067}, "run_times": ["structure search with the learned potential PET-MAD and D3 (128 atoms): 595 s on 16 vCPUs (AMD EPYC).", "r²SCAN+rVV10 potentials and edges of a bulk crystal in our DFT code, 2 runs (2 to 28 atoms): 4 to 9 s each on 16 vCPUs (AMD EPYC).", "HSE06 band edges of a bulk crystal in our DFT code (28 atoms): 10 s on 60 vCPUs (AMD EPYC).", "HSE06 band edges of a bulk crystal in our DFT code (2 atoms): 8 s on 16 vCPUs (AMD EPYC).", "r²SCAN+rVV10 relaxation of a slab in our DFT code, 3 runs (44 to 128 atoms): 43 to 425 s each on 16 vCPUs (AMD EPYC, Intel Xeon).", "r²SCAN+rVV10 single point of a slab in our DFT code, 3 runs (44 to 128 atoms): 25 to 170 s each on 16 vCPUs (AMD EPYC, Intel Xeon)."]}